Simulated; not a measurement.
{"reaction": "Mo(CO)5 + HCl → MoHCl(CO)5", "what": "Oxidative addition in the gas: the metal inserts into the Cl–H bond of HCl.", "about": "One reaction of two uncharged molecules in the gas. The first is a precursor for atomic layer or chemical vapour deposition, a fragment of one or the product of its earlier exchanges, and the other a co-reactant, etchant, by-product or radical that it may meet. Such reactions run where doses overlap, and are only analogues of those on a surface. The reaction was listed by rule, so the same pair may react faster in another way, and its molecules may never have been made. Each is taken as a monomer, though some, such as BH3 and many of Al's, dimerise. Formulas show which atoms are joined, and no multiple bonds.", "method": {"program": "PySCF 2.15.1, in Gaussian basis sets with density fitting. Elements beyond Kr have scalar-relativistic core potentials, and lighter ones no relativity.", "search": "The learned potential OrbMol-v2 searched each molecule's shapes, conformers and spins. It sought the path from random guesses with the bonds half made, and by drawing the free molecules together, and followed each saddle down on both sides. Isomers of one complex are taken to interconvert freely.", "structures": "The lowest few forms of each molecule and the lowest path's saddles were relaxed in ωB97X-D3(BJ), in def2-TZVP with def2-SVP on C and H. So were that path's intermediates, and the reactants' complex and the deepest one where the potential binds them by over 34 kJ/mol, in one whole spin. That functional also gave the harmonic vibrations (by finite differences), the dipoles, the Mayer bond orders and the Hirshfeld charges, whose free atoms are spherical, spin-restricted Hartree–Fock ones.", "energies": "Single points on those structures in def2-TZVPD, with no counterpoise correction. ωB97M-V is the main method, and each molecule has the spin that is lowest in it. Open shells are unrestricted, and so is a singlet saddle, pair's complex or molecule with a partly filled d shell, where ωB97X-D3(BJ) finds that lower. Those states were tested for stability only in that functional, from which the others start. The d⁰ molecules of Cr, Ru and Os were tested too, unless a doubt says otherwise, but are taken as open shells only where all four functionals prefer that by 8 kJ/mol or more, since exact exchange favours it. Other singlet molecules are restricted and untested. r²SCAN has no exact exchange, and usually puts barriers too low. Spin–orbit coupling is left out, but for the levels of free O, OH and halogen atoms, which are from separate first-order PBE0 runs in our DFT code.", "CCSD(T)": "On restricted Hartree–Fock orbitals with a frozen core, in def2-TZVPP, plus MP2's change on going to def2-QZVPP. It isn't extrapolated to a complete basis. Transition metals' outer s and p shells, and the d shells of Ga to Br and In to I, are correlated in these valence bases with no counterpoise correction, which overbinds their saddles and complexes (by up to 26 kJ/mol, or 39%, in a few tests in MP2).", "thermal_terms": "Ideal gases at 1 bar, of rigid rotors with unscaled harmonic vibrations, each in one conformer. The entropy of modes under about 100 cm⁻¹ is damped by Grimme's formula. All the methods share these terms.", "rates": "Transition-state theory from the free reactants over each saddle, with Eckart's tunnelling. That is in series with their meeting, as hard spheres 5 Å across, and with the products' parting, by detailed balance with such a meeting (or for a single product, with its falling apart at kT/h). They're forward rates, in the limit of high pressure, with any complex in a steady state. An error of 10 kJ/mol changes one eightfold at 300 °C. The shared entropies' error can be tenfold too, and isn't in the spread."}, "known_errors": ["Against measurements on small molecules, ωB97M-V missed three of our five marks. Its reaction enthalpies are off by 7 kJ/mol on average (8%) in 27 cases with no transition metal, which passed, and by 20 (24%) in 14 with one, which missed. Its 16 rates of abstraction are off threefold on average, which passed. Its 12 other rates are off twentyfold, and their changes between like cases by 106%, which missed. The worst are its only two of transition metals: Ti(NMe2)4 with NH3 is ten million times too slow, for no known reason, and Fe(CO)4 with H2, which changes spin, 20,000 times too fast. Its 20 activation energies are off by 7 kJ/mol (42%), which missed. In that order CCSD(T), which lacks that Ti case, is off by 6%, 16%, elevenfold, eightfold and 21%. Four more cases have no calculated rate. Nearly all the rates are of silanes and germanes, and none is of Mo, W, Ru, Rh or Ir, nor of an exchange between centres, a silylation, an addition to an oxo or a transfer of O.", "In 47 random cases with a rate, most of them small, a separate search from other random starts gave one over ten times higher in 1 (2%), by 300,000 times, and over ten times lower in 2.", "DFT refines only the potential's lowest saddle for a stage, unless that fails. "], "molecules": {"Mo(CO)5": {"spin": "singlet", "charges_e": ["Mo +0.27"], "dipole_D": 2.78, "symmetry_number": 4}, "HCl": {"spin": "singlet", "reacting_bonds": ["Cl–H 1.28 Å, order 0.99"], "charges_e": ["Cl -0.13"], "dipole_D": 1.26, "symmetry_number": 1}, "MoHCl(CO)5": {"spin": "singlet", "reacting_bonds": ["Mo–Cl 2.46 Å, order 0.96", "Mo–H 1.70 Å, order 0.70"], "charges_e": ["Mo +0.26"], "dipole_D": 2.88, "symmetry_number": 1}}, "the_parted_bond_in_the_product": "Cl–H 3.99 Å, order 0.00", "reaction_enthalpy_at_298_K_kJ_mol": {"ωB97M-V": -84.9, "PW6B95-D3(BJ)": -60.5, "PBE0-D3(BJ)": -61.2, "r²SCAN-D4": -60.6, "CCSD(T)": -78.3, "range": "24.4 kJ/mol, 35% of their mean size", "signs": "agree"}, "of_which_zero_point_kJ_mol": 4.5, "reaction_entropy_at_298_K_J_mol_K": -131.3, "ωB97M-V_reaction_free_energy_at_1_bar_kJ_mol": {"100 °C": -35.6, "200 °C": -22.2, "300 °C": -8.8, "400 °C": 4.4}, "paths": [{"whole_spin": "singlet", "tries": 192, "path": "The lowest found. A lower one may exist.", "stages": [{"saddle_between": "the reactants' complex and the product, by descents in DFT", "imaginary_mode_cm-1": "860i", "enthalpy_over_the_free_reactants_at_298_K_kJ_mol": {"ωB97M-V": -11.8, "PW6B95-D3(BJ)": -3.0, "PBE0-D3(BJ)": -7.7, "r²SCAN-D4": -12.5, "CCSD(T)": -14.9, "range": "11.9 kJ/mol, 119% of their mean size", "signs": "agree"}, "of_which_zero_point_kJ_mol": -1.5, "entropy_at_298_K_J_mol_K": -131.6, "parting": ["Cl–H 1.74 Å, order 0.31"], "forming": ["Mo–Cl 2.54 Å, order 0.68", "Mo–H 1.74 Å, order 0.49"], "other_bonds_between_the_two": ["C–H 1.81 Å, order 0.12"], "charge_on_the_first_reactants_atoms_e": 0.18, "structure_Å": "Mo 0.00 0.00 0.00; C -1.70 -0.73 -0.81; O -2.67 -1.13 -1.27; C 0.26 -1.85 1.07; O 0.40 -2.81 1.63; C -0.45 1.62 -1.08; O -0.73 2.53 -1.71; C 1.15 -0.72 -1.56; O 1.78 -1.09 -2.43; C -1.01 0.81 1.61; O -1.57 1.28 2.48; Cl 2.16 0.77 1.10; H 1.00 1.43 -0.01"}], "lowest_complexes_found": [{"what": "the reactants' complex", "enthalpy_over_the_free_reactants_at_298_K_kJ_mol": {"ωB97M-V": -53.4, "PW6B95-D3(BJ)": -51.9, "PBE0-D3(BJ)": -54.3, "r²SCAN-D4": -54.3, "range": "2.4 kJ/mol, 4% of their mean size", "signs": "agree"}, "entropy_at_298_K_J_mol_K": -109.7, "parting": ["Cl–H 1.28 Å, order 0.95"], "forming": ["Mo–Cl 2.65 Å, order 0.34", "Mo–H 3.21 Å, order 0.00"], "charge_on_the_first_reactants_atoms_e": -0.19}]}], "rates": {"°C": [100, 200, 300, 400], "log10_rate_constant_cm3_per_molecule_and_s": {"ωB97M-V": [-11.7, -11.9, -12.0, -12.0], "PW6B95-D3(BJ)": [-12.9, -12.9, -12.8, -12.7], "PBE0-D3(BJ)": [-12.3, -12.3, -12.4, -12.3], "r²SCAN-D4": [-11.6, -11.8, -11.9, -12.0], "CCSD(T)": [-11.3, -11.5, -11.7, -11.8], "range": [1.6, 1.4, 1.1, 0.9]}, "ωB97M-V_log10_chance_per_collision": [-2.3, -2.5, -2.7, -2.7], "ωB97M-V_limited_at_300_°C_by": "a saddle", "ωB97M-V_tunnelling_factor_at_the_highest_saddle": [1.0, 1.0, 1.0, 1.0]}, "doubts": ["A single product has to lose its energy in collisions, so at a reactor's low pressure the rate can be far lower, or the product may fall apart in another way.", "Some of these results are doubtful; see the notes after them."], "notes_on_the_results": {"doubts": ["On the potential the singlet saddle's descent towards the products stops in a strained form, about 19 kJ/mol over them. The way between the two wasn't sought, so the barrier may be higher.", "Its highest saddle lies below the free reactants in electronic energy, where transition-state theory overstates the rate. No barrier was sought on the way into the complex before it.", "The product's values are for its lowest isomer, whose new ligands are 146° apart. The path may end in a higher isomer that has them side by side, and no way between the two was sought."]}, "run_times": ["search over shapes, conformers and spins, with the learned potential OrbMol-v2, 3 runs (2 to 13 atoms): 10 to 94 s each on 4 vCPUs (AMD EPYC).", "ωB97X-D3(BJ) relaxations and vibrations, and single points in four functionals, in PySCF (11 atoms): 1,636 s on 8 vCPUs (AMD EPYC).", "ωB97X-D3(BJ) relaxations and vibrations, and single points in four functionals, in PySCF (2 atoms): 8 s on 4 vCPUs (AMD EPYC).", "ωB97X-D3(BJ) relaxations and vibrations, and single points in four functionals, in PySCF (13 atoms): 1,610 s on 16 vCPUs (AMD EPYC).", "search for a reaction's path, with the learned potential OrbMol-v2, 2 runs (13 atoms): 296 to 570 s each on 16 vCPUs (AMD EPYC).", "ωB97X-D3(BJ) saddle search and vibrations, and single points in four functionals, in PySCF (13 atoms): 2,615 s on 16 vCPUs (AMD EPYC).", "ωB97X-D3(BJ) relaxation of a complex, its vibrations, and single points in four functionals, in PySCF (13 atoms): 907 s on 16 vCPUs (AMD EPYC).", "CCSD(T) in a triple-zeta basis, and MP2 in that and a quadruple-zeta one, in PySCF, 3 runs (11 to 13 atoms): 2,305 to 7,245 s each on 32 vCPUs (AMD EPYC).", "CCSD(T) in a triple-zeta basis, and MP2 in that and a quadruple-zeta one, in PySCF (2 atoms): 4 s on 4 vCPUs (AMD EPYC)."]}